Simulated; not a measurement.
{"formula": "Fr4As2S5", "space_group": "Cm", "property": "orbital make-up of the electronic states", "method": {"name": "r²SCAN+rVV10, with Löwdin's projections of the states", "program": "our DFT code", "known_error": "In our tests on 61 crystals, our DFT code and VASP agreed within 0.05 eV on a centre and 1 point on a share nine times in ten, but another choice of orbitals often changes a share by 10 to 60% of itself, and typically moves a centre by 0.1 eV, or by 0.3 for an early metal's d and 0.7 for a metal's p."}, "notes": ["Our DFT code projects the states on free atoms' orbitals, made orthogonal by Löwdin's method, and our own script averages over energy, so counts and shares are approximate.", "A shell's centre is the mean energy of the middle 80% of its filled states, over all its element's atoms, and its marks are the means around their 10% and 90% points. Its count includes its share of the bonds, so a formally empty shell has one too.", "Energies are from the valence-band top, and states are counted down to −17 eV. A shell may have gaps between its marks, so its centre is a mean and needn't be a level. Weight in a distant band can pull a mark far out, and the centre too.", "The shares of the highest filled and the lowest empty state are means over any states that are degenerate with them. Those within 0.3 eV can differ, since a flatter band nearby can outweigh that state.", "The rest of the states lies in shells that aren't named, such as most elements' outer s, or in no orbital, as between the atoms. Most metals' empty p shells aren't projected on, so their neighbours' counts and shares take in part of that weight.", "The values leave out spin–orbit coupling.", "The remaining notes are on the crystal's structure and ground state.", "Nearly all the compounds of Fr from which the hull is built are copies of like elements' compounds, so a missing competing phase is likelier than usual.", "The gap in r²SCAN+rVV10 is typically 20 to 30% too narrow, by our tests."], "values": {"filled_shells": {"As 4s": {"electrons_per_atom": 1.7, "centre_eV": -10.47, "lower_mark_eV": -14.3, "upper_mark_eV": -3.1}, "As 4p": {"electrons_per_atom": 2.9, "centre_eV": null, "lower_mark_eV": null, "upper_mark_eV": -1.3}, "S 3p": {"electrons_per_atom": 4.8, "centre_eV": -1.61, "lower_mark_eV": -5.0, "upper_mark_eV": -0.3}}, "shares_within_0.3_eV_of_the_valence_band_top_percent": {"S 3p": 76, "As 4p": 12, "As 4s": 6, "the rest": 5}, "shares_within_0.3_eV_of_the_conduction_band_bottom_percent": {"As 4p": 31, "S 3p": 29, "As 4s": 7, "the rest": 33}, "shares_of_the_highest_filled_state_percent": {"S 3p": 76, "As 4p": 13, "As 4s": 7, "the rest": 5}, "shares_of_the_lowest_empty_state_percent": {"As 4p": 29, "S 3p": 27, "As 4s": 8, "the rest": 37}}, "structure": {"cell": {"a": 11.673, "b": 8.036, "c": 9.474, "beta": 105.07}, "sites": [["Fr", "2a", 0, 0, 0], ["Fr", "2a", 0.1529, 0, 0.5765], ["Fr", "2a", 0.3872, 0, 0.3143], ["Fr", "2a", 0.7194, 0, 0.6168], ["As", "2a", 0.476, 0, 0.8452], ["As", "2a", 0.7284, 0, 0.2148], ["S", "2a", 0.6813, 0, 0.9623], ["S", "4b", 0.1374, 0.2799, 0.2757], ["S", "4b", 0.46, 0.2133, 0.6927]], "relaxed_in": "r²SCAN+rVV10", "starting_structure": "a guess, made by putting other elements into another crystal's structure, with its cell estimated from like compounds, by learned potentials and a fit to DFT's volumes"}, "ground_state": {"method": "r²SCAN+rVV10", "program": "our DFT code", "energy_above_hull_meV_per_atom": 39, "magnetic_order": "none"}, "notes_on_the_results": {"notes": ["Part of As 4p lies far down, among the s bands, which pull its lower mark down to −11.7 eV, and can pull its centre too, which comes out at −4.18 eV, so neither is given as a value."]}, "run_times": {"this_property": ["Our DFT code, r²SCAN+rVV10 single point with density of states (11 atoms, 48 k-points, 486-point k-mesh for the density of states): 1.9 min on 16 vCPUs (Intel Xeon)."]}}